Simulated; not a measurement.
{"property": "wetting of a surface by a metal: the energies of its first pseudomorphic layers", "metal": "Rh", "substrate": "V(110)", "series": ["Whole layers on V(110), by the metal", "Whole layers of Rh, by the substrate"], "slab": "The slab was cut from the bulk crystal, and its lowest 2 atoms are held. Its cell has 8 atoms.", "method": "Plane-wave PAW DFT, with a dipole correction, a 18×16 k-mesh and 0.15 eV of Gaussian smearing, from which the energies are extrapolated to none. r²SCAN+rVV10 (cutoff 450 eV) chose the structures. PBEsol (420 eV), rev-vdW-DF2 (420 eV) and RPBE (420 eV) relaxed those again wherever they give a value, with no wider search. Each of these has its own lattice constant. In the DFT code each final energy had a search for lower electronic states with collinear spins, which doesn't try every magnetic order. There is no spin–orbit, zero-point or thermal term, and no vibrations were calculated. The free atom is in each method's lowest state, which needn't be the real atom's.", "search": "Each layer has one atom in the face's smallest cell. It was relaxed from each deep hollow of the best stack so far. Each method then relaxed the best again from a shifted start with no symmetry, while the other places may be saddles. The buried layer began as the first, with its atom and the substrate's top one swapped. The face's smallest cell allows nothing with a longer period, such as a slightly denser or looser layer, a dislocation, a ripple, or an alloy or antiferromagnetic order within a layer, any of which could lie lower. The clean face is unreconstructed too, which favours wetting where the real one reconstructs.", "definitions": "A layer's energy is the best stack's with it less the best without it, for each atom, over the unstrained bulk metal. If the first is negative, a whole layer is lower than large islands on this bare surface, so the metal wets it in equilibrium. If it's positive, this pseudomorphic layer alone doesn't wet.", "known_errors": "This method missed our own mark against measurements. In r²SCAN+rVV10 the first layer's sign gave the observed growth in 29 of 35 pairs, and wrongly said 'wets' in 1 and 'does not wet' in 5, while guessing that metals alone are wetted gets 29. Most of the latter misses are cobalt's. Real growth needn't be in equilibrium, and no nitride or carbide was among those pairs. On twelve of their own faces, metals' layers, which should be zero, were within 0.04 eV of it (about 1% of their cohesive energies). The smallest cell can hold a layer that isn't stable. Growing a stack layer by layer can miss a lower one. ", "doubts": ["Some of these results are doubtful; see the notes after them."], "layers'_energies_over_the_bulk_metal_eV": {"layer 1": {"r²SCAN+rVV10": -0.78, "PBEsol": -0.67, "rev-vdW-DF2": -0.68, "RPBE": -0.78}, "layer 2": {"r²SCAN+rVV10": 0.49, "PBEsol": 0.5, "rev-vdW-DF2": 0.48, "RPBE": 0.47}, "layer 3": {"r²SCAN+rVV10": 0.21, "PBEsol": 0.22, "rev-vdW-DF2": 0.21, "RPBE": 0.19}}, "agreement_on_the_sign": {"layer 1": "all 4 methods agree", "layer 2": "all 4 methods agree", "layer 3": "all 4 methods agree"}, "first_layer's_change_of_the_surface_energy_J_per_m2": {"r²SCAN+rVV10": -1.99, "PBEsol": -1.74, "rev-vdW-DF2": -1.73, "RPBE": -1.93}, "first_layer's_binding_against_free_atoms_eV": {"r²SCAN+rVV10": 6.56, "PBEsol": 7.35, "rev-vdW-DF2": 6.79, "RPBE": 5.76}, "first_layer_buried_under_the_substrate's_top_layer_over_lying_on_it_eV": {"r²SCAN+rVV10": 0.47, "PBEsol": 0.46, "rev-vdW-DF2": 0.46, "RPBE": 0.52}, "free_atom's_unpaired_electrons": {"r²SCAN+rVV10": 3.0, "PBEsol": 3.0, "rev-vdW-DF2": 3.0, "RPBE": 3.0}, "bulk_metal_cohesive_energy_eV": {"r²SCAN+rVV10": 5.79, "PBEsol": 6.68, "rev-vdW-DF2": 6.11, "RPBE": 4.99}, "in_r²SCAN+rVV10": {"surface_cell_ang": [[2.577, 0.0], [1.718, 2.429]], "bulk_metal": "fcc, with a = 3.788 Å", "principal_strains_of_the_layers_percent": {"against its own fcc (111)": [11.1, -9.3], "against bcc (110) at the same volume per atom": [-1.0, -1.0]}, "clean_slab": {"work_function_eV": 4.67}, "with 1 layer": {"neighbours_beneath_from_the_first_layer_up": ["2 V at 2.52 Å and 1 V at 2.56 Å"], "bader_charges_from_the_first_layer_up_e": [-0.49], "Hirshfeld_moments_from_the_first_layer_up_muB": [0.0], "top_layer's_d_band_centre_within_-10_to_8_eV_of_the_Fermi_level_eV": -1.96, "work_function_eV": 4.62, "atoms_ang": ["V 0.000 0.000 2.000", "V 0.859 1.215 4.104", "V 0.000 0.000 6.198", "V 0.857 1.215 8.300", "V -0.004 0.000 10.406", "V 0.860 1.210 12.521", "V 0.013 -0.011 14.601", "V 0.883 1.198 16.694", "Rh 2.132 2.138 18.674"]}, "with 2 layers": {"neighbours_beneath_from_the_first_layer_up": ["2 V at 2.52 Å and 1 V at 2.83 Å, and straight above V at a depth of 4.08 Å", "1 Rh at 2.64 Å and 2 Rh at 2.72 Å"], "bader_charges_from_the_first_layer_up_e": [-0.39, -0.06], "Hirshfeld_moments_from_the_first_layer_up_muB": [0.28, 0.89], "top_layer's_d_band_centre_within_-10_to_8_eV_of_the_Fermi_level_eV": -1.88, "work_function_eV": 5.34, "atoms_ang": ["V 0.000 0.000 2.000", "V 0.859 1.215 4.104", "V 0.000 -0.001 6.199", "V 0.859 1.211 8.299", "V 0.001 -0.008 10.408", "V 0.859 1.204 12.522", "V -0.008 -0.006 14.608", "V 0.837 1.218 16.662", "Rh 1.596 2.502 18.689", "Rh 2.964 3.356 20.876"]}, "with 3 layers": {"neighbours_beneath_from_the_first_layer_up": ["2 V at 2.52 Å and 1 V at 2.83 Å", "1 Rh at 2.64 Å and 2 Rh at 2.72 Å", "1 Rh at 2.64 Å and 2 Rh at 2.66 Å, and straight above Rh at a depth of 4.33 Å"], "top_layer's_other_places_over_this_one_eV": {"1 Rh at 2.64 Å and 2 Rh at 2.67 Å": 0.0}, "bader_charges_from_the_first_layer_up_e": [-0.43, 0.01, -0.03], "Hirshfeld_moments_from_the_first_layer_up_muB": [0.01, 0.48, 0.79], "top_layer's_d_band_centre_within_-10_to_8_eV_of_the_Fermi_level_eV": -1.96, "work_function_eV": 5.25, "atoms_ang": ["V 0.000 0.000 2.000", "V 0.859 1.215 4.104", "V 0.001 0.000 6.199", "V 0.863 1.214 8.298", "V 0.009 -0.002 10.409", "V 0.870 1.213 12.520", "V 0.000 0.007 14.609", "V 0.831 1.242 16.668", "Rh 1.586 2.530 18.696", "Rh 2.958 3.383 20.891", "Rh 5.944 4.914 23.027"]}, "with the buried layer": {"top_atoms_ang": ["V 0.851 1.210 12.510", "V -0.009 -0.006 14.547", "Rh 0.847 1.209 16.644", "V 1.703 2.426 18.697"]}}, "notes_on_the_results": {"doubts": ["The program questioned the state or energy of the clean slab in r²SCAN+rVV10 (unconfirmed_state).", "The clean slab is magnetic in r²SCAN+rVV10, which may be an artefact, and the energies there include whatever of that magnetism the metal quenches."]}, "run_times": ["r²SCAN+rVV10 relaxation of a bulk metal in the DFT code, 2 runs (1 atoms): 9 to 10 s each on 8 vCPUs (AMD EPYC).", "r²SCAN+rVV10 relaxation of a clean slab (8 atoms): 446 s on 16 vCPUs (AMD EPYC).", "r²SCAN+rVV10 relaxation of whole layers, with the search for lower states, in the DFT code, 10 runs (9 to 11 atoms): 533 to 1,346 s each on 8 vCPUs (AMD EPYC).", "r²SCAN+rVV10 relaxation of whole layers from a shifted start, with no symmetry, in the DFT code, 4 runs (9 to 11 atoms): 173 to 367 s each on 8 vCPUs (AMD EPYC).", "PBEsol relaxation of a bulk metal in the DFT code, 2 runs (1 atoms): 8 to 11 s each on 8 vCPUs (AMD EPYC).", "PBEsol relaxation of a clean slab (8 atoms): 26 s on 16 vCPUs (AMD EPYC).", "PBEsol relaxation of whole layers, with the search for lower states, in the DFT code, 4 runs (9 to 11 atoms): 108 to 367 s each on 8 vCPUs (AMD EPYC).", "PBEsol relaxation of whole layers from a shifted start, with no symmetry, in the DFT code, 4 runs (9 to 11 atoms): 54 to 79 s each on 8 vCPUs (AMD EPYC, Intel Xeon).", "rev-vdW-DF2 relaxation of a bulk metal in the DFT code, 2 runs (1 atoms): 8 to 11 s each on 8 vCPUs (AMD EPYC).", "rev-vdW-DF2 relaxation of a clean slab (8 atoms): 33 s on 16 vCPUs (AMD EPYC).", "rev-vdW-DF2 relaxation of whole layers, with the search for lower states, in the DFT code, 4 runs (9 to 11 atoms): 130 to 188 s each on 8 vCPUs (AMD EPYC).", "rev-vdW-DF2 relaxation of whole layers from a shifted start, with no symmetry, in the DFT code, 4 runs (9 to 11 atoms): 39 to 172 s each on 8 vCPUs (AMD EPYC).", "RPBE relaxation of a bulk metal in the DFT code, 2 runs (1 atoms): 8 to 10 s each on 8 vCPUs (AMD EPYC).", "RPBE relaxation of a clean slab (8 atoms): 33 s on 16 vCPUs (AMD EPYC).", "RPBE relaxation of whole layers, with the search for lower states, in the DFT code, 4 runs (9 to 11 atoms): 116 to 244 s each on 8 vCPUs (AMD EPYC).", "RPBE relaxation of whole layers from a shifted start, with no symmetry, in the DFT code, 4 runs (9 to 11 atoms): 42 to 89 s each on 8 vCPUs (AMD EPYC).", "r²SCAN+rVV10 single point of a clean slab, with the search for lower states, in the DFT code (8 atoms): 440 s on 16 vCPUs (AMD EPYC).", "r²SCAN+rVV10 states of a free atom in the DFT code (1 atoms): 35 s on 8 vCPUs (AMD EPYC).", "PBEsol single point of a clean slab, with the search for lower states, in the DFT code (8 atoms): 38 s on 16 vCPUs (AMD EPYC).", "PBEsol states of a free atom in the DFT code (1 atoms): 15 s on 8 vCPUs (AMD EPYC).", "rev-vdW-DF2 single point of a clean slab, with the search for lower states, in the DFT code (8 atoms): 41 s on 16 vCPUs (AMD EPYC).", "rev-vdW-DF2 states of a free atom in the DFT code (1 atoms): 26 s on 8 vCPUs (AMD EPYC).", "RPBE single point of a clean slab, with the search for lower states, in the DFT code (8 atoms): 55 s on 16 vCPUs (AMD EPYC).", "RPBE states of a free atom in the DFT code (1 atoms): 13 s on 8 vCPUs (AMD EPYC)."]}